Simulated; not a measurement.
{"formula": "Zr10Bi7", "space_group": "P-31m", "property": "Bader charges", "method": {"name": "r²SCAN, with Bader's analysis of the density", "program": "our DFT code", "known_error": "In our tests on over 100 crystals, our DFT code's and VASP's mean charges of an element differed by 0.01 e in the median, and by about 0.3 e at most, in perchlorates, where our DFT code's match a calculation with all the electrons."}, "notes": ["Sites are numbered by element in the order of the structure's list, and are given only where an element's atoms differ by 0.05 e or more.", "A Bader charge is not an oxidation state: in a salt it's usually smaller, and in an alloy it also counts how the atoms share the space.", "Our own script averages the atoms' charges, and gives any maximum of the density on a bond between two like atoms of a non-metal or metalloid to those atoms.", "Electrons between the atoms, as in an electride, count as an atom's unless the density has a maximum there.", "The values leave out spin–orbit coupling."], "values": {"mean_charges_e": {"Zr": 1.02, "Bi": -1.45}, "charges_of_unlike_sites_e": {"Zr1": 0.94, "Zr2": 0.85, "Zr3": 1.1, "Bi1": -1.33, "Bi2": -1.47}, "mean_basin_volumes_Å3": {"Zr": 18.4, "Bi": 31.5}}, "structure": {"cell": {"a": 8.816, "c": 6.011}, "sites": [["Zr", "2c", "1/3", "2/3", 0], ["Zr", "2d", "1/3", "2/3", 0.5], ["Zr", "6k", 0.2665, 0, 0.2836], ["Bi", "1a", 0, 0, 0], ["Bi", "6k", 0.3869, 0, 0.7585]], "relaxed_in": "r²SCAN", "starting_structure": "a guess, made by putting other elements into another crystal's structure, and relaxing or resizing it with learned potentials"}, "ground_state": {"method": "r²SCAN", "program": "our DFT code", "energy_above_hull_meV_per_atom": 0, "magnetic_order": "none"}, "run_times": {"this_property": ["Our DFT code, r²SCAN single point with Bader charges (17 atoms, 288 k-points): 21 s on 16 vCPUs (AMD EPYC)."]}}